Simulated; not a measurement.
{"material": "Cmcm Fe₃Al₂Si₄(001) on Pmc2₁ AlGaN₂(010) [wurtzite (10-10)]", "family": "metals on semiconductors and insulators", "design": {"substrate": "AlGaN2", "film": "Fe3Al2Si4", "fit": 1}, "method": "One abrupt interface between two stoichiometric slabs in vacuum, at 0 K, with the film strained to the substrate. Indices are on the axes of each space group's standard setting. Each crystal was relaxed beforehand in r²SCAN+rVV10 in VASP. The learned potential PET-MAD ranked its faces and endings, and with D3 chose the arrangement, and but for magnetic metals and some other magnets set the film's thinning and inner displacements and each slab's far face, which DFT holds as they are. r²SCAN+rVV10 in our DFT code (PAW, 480 eV, dipole correction) relaxed up to 6 Å on each side of the interface, and the same atoms of each slab alone, for up to three pairs of endings. The values are those of the pair with the highest work of separation less the cost of its two cuts, which is the potential's less what the bare slabs gain in DFT. Band edges are those of the unstrained bulk crystals in HSE06, plus any spin–orbit shift from r²SCAN in VASP, lined up by the atoms' potentials in each slab's middle, and followed to the interface along any field there.", "check_against_measurements": {"summary": "The barriers were compared with published measurements on 249 pairs, whatever face was measured and with a pair's two barriers related by its measured gap, and were 0.45 eV off for electrons and 0.53 for holes (root mean square), with the largest misses on wide gaps. Their differences between two substrates under one metal beat predicting none, though for electrons only narrowly without the gaps of over 5 eV, but those between two metals on one substrate didn't: they were 0.44 eV off against 0.38, though 70% of those measured at 0.2 eV or more had the right sign. The works were compared with those of 62 pairs, mostly from liquid drops on ceramics or glass and then raised by 28% (the median by which the solid metals' calculated surface energies exceed their liquids' measured surface tensions), and were 0.76 J/m² too high on average, most of all on nitrides, SiC and diamond, and their differences were worse than predicting none (1.04 against 0.54 J/m²). The dipole is unchecked. Where two metals' barriers were calculated to differ by 0.65 eV or more, the measured difference was typically a third of that, so a ranking of metals is the calculation's, and may not hold in real contacts. The 25 electron barriers that were calculated at 0.6 eV or less, with 1.5 eV or more for holes, were 0.5 eV too low on average. About a fifth of the library was added after this comparison: most of its magnets, ordered alloys and semimetals, every crystal of over 24 atoms, and those with Pr, Nd or a noble gas. Eleven electron barriers with those metals, seven of them Cr's, were then 0.77 eV off, or 0.43 without Cr on BN, which was 2.2 eV too low. Three more were stopped unfinished.", "properties": {"electron barrier": {"bar": "missed, with an error in a change of substrate of 0.63 eV, against a bar of 0.40 and 1.31 for predicting no change", "least_change_taken_as_resolved": "0.65 eV"}, "hole barrier": {"bar": "missed, with an error in a change of substrate of 0.80 eV, against a bar of 0.40 and 1.71 for predicting no change", "least_change_taken_as_resolved": "0.8 eV"}}, "failed": {"a barrier's change between two metals on one substrate": "an error of 0.44 eV, against a bar of 0.40 and 0.38 for predicting no change", "work of separation": "an error in a change of 1.04 J/m², against a bar of 0.45 and 0.54 for predicting no change"}}, "known_limit": "Against measurements of liquid metals on crystals with a gap, this method's works of separation did worse than predicting no change. They are those of ideal, clean faces, and can be many times the measured ones, above all on diamond, SiC and nitrides.", "warnings": ["Under this face, AlGaN₂'s ordered cell has planes with unlike shares of Ga and Al, where a random alloy's are alike. So its bare levels and the values belong to this ordering and ending, and needn't be the alloy's.", "AlGaN₂ is a small ordered cell, which stands for a crystal whose mixed atoms are usually disordered. Its gap and band edges may differ from a random one's by a few tenths of an eV.", "Nothing tests how far the two crystals would react in time, or whether this interface could be grown. Other faces, endings or oxygen contents can give very different values."], "substrate": {"formula": "AlGaN2", "space_group": "Pmc2_1", "lattice_lengths_A": [3.141, 5.435, 5.088], "face": "(010)", "cells_in_the_ending": 1, "outer_planes_before_relaxing": "GaN, AlN at 0.9 Å, AlN at 2.7 Å", "on_the_relaxed_bare_face": "each element's outermost atom lies at a depth of 0.0 Å for N, 0.2 Å for Ga and 0.8 Å for Al", "hse06_gap_eV": 4.39, "r2scan_rvv10_gap_without_spin_orbit_coupling_eV": 3.55, "spin_orbit_coupling_included": true, "bare_ionisation_energy_eV": 6.84, "bare_electron_affinity_eV": 2.45}, "film": {"formula": "Fe3Al2Si4", "space_group": "Cmcm", "lattice_lengths_A": [3.621, 12.104, 9.961], "face": "(001)", "cells_in_the_ending": 1, "outer_planes_before_relaxing": "FeAl, FeSi₂ at 1.4 Å, FeAl at 2.7 Å", "on_the_relaxed_bare_face": "each element's outermost atom lies at a depth of 0.0 Å for Al, 0.3 Å for Fe and 1.2 Å for Si", "note": "The lattice lengths are the unstrained crystal's, and the bare levels the strained film's.", "bare_work_function_eV": 3.97}, "fit": "3 cells of Fe₃Al₂Si₄(001) on 4 of AlGaN₂(010), with [110] along [100], in 63.9 Å² and 209 atoms; the film is strained by −0.5% and −2.2% in the plane and +1.1% along its normal", "values": {"electron_barrier_eV": 2.06, "hole_barrier_eV": 2.32, "work_of_separation_J_per_m2": 2.6, "shortest_distance_across_A": 1.88, "interface_dipole_eV": -0.54}, "standard_errors": {"work_of_separation_J_per_m2": 0.02, "electron_barrier_eV": 0.27, "hole_barrier_eV": 0.27, "interface_dipole_eV": 0.64, "shortest_distance_across_A": 0.08}, "definitions": {"electron_barrier_eV": "The substrate's conduction edge less the Fermi level.", "hole_barrier_eV": "The Fermi level less the substrate's valence edge.", "work_of_separation_J_per_m2": "The energy to part the interface into two relaxed slabs, with the film still strained.", "shortest_distance_across_A": "The shortest distance between an atom of the substrate and one of the film.", "interface_dipole_eV": "How far joining raises the film's levels against the substrate's, from where a common vacuum level puts them.", "standard_errors": "Rough allowances for tied endings, a field in a slab, charge in r²SCAN's bands or a semimetal's gap on the k-mesh. They aren't statistical, and leave out the method's own error."}, "search": ["the learned potential PET-MAD, with D3's dispersion, relaxed 48 placings of 3 pairs of endings, and has a work of separation of 2.84 J/m² for this one", "AlGaN₂ ends, before relaxing and in one cell of its face, in GaN, AlN at 0.9 Å, AlN at 2.7 Å", "Fe₃Al₂Si₄ ends, before relaxing and in one cell of its face, in FeAl, FeSi₂ at 1.4 Å, FeAl at 2.7 Å", "AlGaN₂'s indices are on its ordered cell's axes, and its (010) is the (10-10) face of its parent wurtzite"], "other_endings": ["in the same DFT with Fe₃Al₂Si₄ ending in Si, FeAl at 1.0 Å, FeSi₂ at 2.4 Å (the cut goes through a plane of Si₂, and leaves it partly filled, with Si), which ranks 0.04 J/m² behind: electron barrier 1.89 eV, hole barrier 2.50 eV, dipole +0.59 eV and work of separation 2.61 J/m², with a bare work function of 4.93 eV for Fe₃Al₂Si₄ and Si–N nearest across (its joined cell's furthest atom, of Si, moved 2.75 Å; less sure, for a rearranged joined cell and a rearranged bare slab)", "in the same DFT with Fe₃Al₂Si₄ ending in Si₂, FeAl at 1.3 Å, FeSi₂ at 2.6 Å, which ranks 0.06 J/m² behind: electron barrier 1.53 eV, hole barrier 2.86 eV, dipole +0.73 eV and work of separation 2.56 J/m², with a bare work function of 4.71 eV for Fe₃Al₂Si₄ and Si–N nearest across (its joined cell's furthest atom, of Al, moved 1.38 Å; less sure, for a rearranged joined cell)", "another pair of endings ties with the first, in this ranking or in the potential's alone, so its values could have come first"], "bonding": "shortest distance across 1.88 Å (Al–N, the film's atom first); contacts within 1.17 times their covalent radii and 0.7 Å of both atoms' shortest: Al–N 3.1 per nm² at 1.88 Å, Fe–N 3.1 per nm² at 2.04–2.10 Å, Fe–Ga 4.7 per nm² at 2.36–2.73 Å, Al–Ga 1.6 per nm² at 2.43 Å", "structure": {"cell_A": [[-6.283, 0.0, 0.0], [-3.141, -10.175, 0.0], [0.0, 0.0, 50.4]], "symbols": "Ga N Al N N Al N Ga Ga N Al N N Al N Ga Ga N Al N N Al N Ga Ga N Al N N Al N Ga Ga N Al N N Al N Ga Ga N Al N N Al N Ga Ga N Al N N Al N Ga Ga N Al N N Al N Ga Ga N Al N N Al N Ga Ga N Al N N Al N Ga Ga N Al N N Al N Ga Ga N Al N N Al N Ga Ga N Al N N Al N Ga Ga N Al N N Al N Ga Ga N Al N N Al N Ga Ga N Al N N Al N Ga Si Si Al Fe Fe Si Si Fe Al Si Si Al Fe Fe Si Si Fe Al Si Si Al Fe Fe Si Si Fe Al Si Si Al Fe Fe Si Si Fe Al Si Si Al Fe Fe Si Si Fe Al Si Si Al Fe Fe Si Si Fe Al Si Si Al Fe Fe Si Si Fe Al Si Si Al Fe Fe Si Si Fe Al Si Si Al Fe Fe Si Si Fe Al", "substrate_atoms": 128, "positions_from_the_learned_potential_A": [[-6.28, -4.92, 7.66], [-6.28, -3.12, 7.45], [-4.71, -2.56, 8.21], [-4.71, -0.67, 8.32], [-4.71, -3.19, 10.05], [-4.71, -5.08, 10.14], [-6.28, -0.59, 10.96], [-6.28, -2.56, 10.98], [-6.28, -5.09, 12.82], [-6.28, -3.12, 12.85], [-4.71, -2.54, 13.72], [-4.71, -0.66, 13.76], [-4.71, -3.2, 15.49], [-4.71, -5.09, 15.52], [-6.28, -0.58, 16.4], [-6.28, -2.54, 16.43], [-6.28, -5.09, 18.26], [-6.28, -3.12, 18.29], [-4.71, -2.54, 19.16], [-4.71, -0.66, 19.19], [-4.71, -3.2, 20.92], [-4.71, -5.09, 20.96], [-6.28, -0.58, 21.83], [-6.28, -2.54, 21.86], [-6.3, -5.08, 23.67], [-6.3, -3.12, 23.72], [-4.72, -2.53, 24.57], [-4.69, -0.64, 24.66], [-4.74, -3.21, 26.33], [-4.79, -5.09, 26.36], [-6.26, -0.66, 27.29], [-6.34, -2.61, 27.19], [-3.14, -4.92, 7.66], [-3.14, -3.12, 7.45], [-1.57, -2.56, 8.21], [-1.57, -0.67, 8.32], [-1.57, -3.19, 10.05], [-1.57, -5.08, 10.14], [-3.14, -0.59, 10.96], [-3.14, -2.56, 10.98], [-3.14, -5.09, 12.82], [-3.14, -3.12, 12.85], [-1.57, -2.54, 13.72], [-1.57, -0.66, 13.76], [-1.57, -3.2, 15.49], [-1.57, -5.09, 15.52], [-3.14, -0.58, 16.4], [-3.14, -2.54, 16.43], [-3.14, -5.09, 18.26], [-3.14, -3.12, 18.29], [-1.57, -2.54, 19.16], [-1.57, -0.66, 19.19], [-1.57, -3.2, 20.92], [-1.57, -5.09, 20.96], [-3.14, -0.58, 21.83], [-3.14, -2.54, 21.86], [-3.16, -5.09, 23.68], [-3.15, -3.12, 23.71], [-1.59, -2.52, 24.56], [-1.54, -0.63, 24.6], [-1.65, -3.19, 26.33], [-1.61, -5.07, 26.34], [-3.02, -0.6, 27.25], [-3.22, -2.53, 27.31], [-6.28, -10.01, 7.66], [-6.28, -8.21, 7.45], [-4.71, -7.64, 8.21], [-4.71, -5.75, 8.32], [-4.71, -8.28, 10.05], [-4.71, -10.16, 10.14], [-6.28, -5.68, 10.96], [-6.28, -7.65, 10.98], [-6.28, -10.17, 12.82], [-6.28, -8.21, 12.85], [-4.71, -7.63, 13.72], [-4.71, -5.74, 13.76], [-4.71, -8.29, 15.49], [-4.71, -10.18, 15.52], [-6.28, -5.67, 16.4], [-6.28, -7.63, 16.43], [-6.28, -10.17, 18.26], [-6.28, -8.21, 18.29], [-4.71, -7.63, 19.16], [-4.71, -5.74, 19.19], [-4.71, -8.29, 20.92], [-4.71, -10.18, 20.96], [-6.28, -5.67, 21.83], [-6.28, -7.63, 21.86], [-6.27, -10.17, 23.68], [-6.27, -8.22, 23.73], [-4.71, -7.62, 24.58], [-4.74, -5.74, 24.61], [-4.7, -8.26, 26.39], [-4.63, -10.17, 26.35], [-6.35, -5.63, 27.26], [-6.28, -7.57, 27.34], [-3.14, -10.01, 7.66], [-3.14, -8.21, 7.45], [-7.85, -7.64, 8.21], [-7.85, -5.75, 8.32], [-7.85, -8.28, 10.05], [-7.85, -10.16, 10.14], [-3.14, -5.68, 10.96], [-3.14, -7.65, 10.98], [-3.14, -10.17, 12.82], [-3.14, -8.21, 12.85], [-7.85, -7.63, 13.72], [-7.85, -5.74, 13.76], [-7.85, -8.29, 15.49], [-7.85, -10.18, 15.52], [-3.14, -5.67, 16.4], [-3.14, -7.63, 16.43], [-3.14, -10.17, 18.26], [-3.14, -8.21, 18.29], [-7.85, -7.63, 19.16], [-7.85, -5.74, 19.19], [-7.85, -8.29, 20.92], [-7.85, -10.18, 20.96], [-3.14, -5.67, 21.83], [-3.14, -7.63, 21.86], [-9.39, -10.17, 23.68], [-3.13, -8.21, 23.74], [-7.83, -7.64, 24.58], [-7.87, -5.75, 24.6], [-7.8, -8.32, 26.39], [-4.66, -0.04, 26.48], [-3.2, -5.6, 27.16], [-3.07, -7.58, 27.24], [-8.45, -10.09, 42.95], [-4.01, -2.15, 42.92], [-1.95, -0.91, 42.06], [-5.88, -1.6, 41.67], [-3.54, -2.29, 40.48], [-4.28, -0.21, 40.48], [-3.43, -9.74, 40.52], [-5.9, -1.59, 39.24], [-1.98, -0.91, 39.1], [-3.93, -2.17, 38.12], [-8.17, -10.18, 37.85], [-0.7, -1.27, 36.88], [-3.07, -0.57, 36.73], [-8.57, -10.06, 35.48], [-4.65, -1.96, 35.48], [-2.41, -2.61, 35.48], [-3.12, -0.63, 34.23], [-0.75, -1.27, 34.03], [-5.07, -0.03, 33.08], [-4.0, -2.2, 32.75], [-2.03, -1.06, 31.76], [-5.93, -1.66, 31.68], [-3.61, -2.48, 30.29], [-4.34, -0.27, 30.4], [-3.48, -9.77, 30.55], [-6.06, -1.35, 29.17], [-2.29, -0.6, 28.98], [-6.36, -3.31, 42.95], [-5.05, -5.54, 42.92], [-3.0, -4.3, 42.06], [-6.93, -4.99, 41.67], [-4.59, -5.68, 40.48], [-5.33, -3.6, 40.48], [-1.33, -2.95, 40.52], [-6.94, -4.99, 39.24], [-3.03, -4.3, 39.1], [-4.98, -5.56, 38.12], [-6.08, -3.39, 37.85], [-1.75, -4.66, 36.88], [-4.12, -3.96, 36.73], [-6.48, -3.28, 35.48], [-5.7, -5.35, 35.48], [-3.46, -6.0, 35.48], [-4.1, -3.93, 34.27], [-1.74, -4.66, 34.07], [-6.07, -3.39, 33.15], [-4.92, -5.5, 32.85], [-2.9, -4.21, 31.83], [-6.88, -4.94, 31.72], [-4.5, -5.56, 30.62], [-5.47, -3.59, 29.85], [-1.4, -2.97, 29.93], [-6.86, -5.2, 29.12], [-3.1, -4.81, 28.85], [-7.41, -6.7, 42.95], [-6.1, -8.94, 42.92], [-4.05, -7.7, 42.06], [-7.97, -8.39, 41.67], [-5.64, -9.07, 40.48], [-6.37, -7.0, 40.48], [-2.38, -6.34, 40.52], [-7.99, -8.38, 39.24], [-4.07, -7.69, 39.1], [-6.03, -8.96, 38.12], [-7.13, -6.78, 37.85], [-2.8, -8.05, 36.88], [-5.17, -7.36, 36.73], [-7.53, -6.67, 35.48], [-6.75, -8.75, 35.48], [-4.5, -9.4, 35.48], [-5.15, -7.35, 34.26], [-2.74, -8.06, 34.1], [-7.08, -6.76, 33.1], [-6.04, -9.01, 32.88], [-4.1, -7.67, 32.01], [-8.0, -8.38, 31.77], [-5.68, -9.07, 30.64], [-6.3, -6.96, 30.42], [-2.27, -6.32, 30.61], [-8.02, -8.31, 29.33], [-4.12, -7.64, 29.44]], "relaxed_positions_A": [[-6.28, -4.92, 7.66], [-6.28, -3.12, 7.45], [-4.71, -2.56, 8.21], [-4.71, -0.67, 8.32], [-4.71, -3.19, 10.05], [-4.71, -5.08, 10.14], [-6.28, -0.59, 10.96], [-6.28, -2.56, 10.98], [-6.28, -5.09, 12.82], [-6.28, -3.12, 12.85], [-4.71, -2.54, 13.72], [-4.71, -0.66, 13.76], [-4.71, -3.2, 15.49], [-4.71, -5.09, 15.52], [-6.28, -0.58, 16.4], [-6.28, -2.54, 16.43], [-6.28, -5.09, 18.26], [-6.28, -3.12, 18.29], [-4.71, -2.54, 19.16], [-4.71, -0.66, 19.19], [-4.71, -3.2, 20.92], [-4.71, -5.09, 20.96], [-6.28, -0.58, 21.83], [-6.28, -2.54, 21.86], [-6.31, -5.08, 23.68], [-6.31, -3.12, 23.72], [-4.73, -2.53, 24.58], [-4.69, -0.65, 24.66], [-4.77, -3.22, 26.33], [-4.8, -5.1, 26.38], [-6.24, -0.66, 27.29], [-6.37, -2.61, 27.21], [-3.14, -4.92, 7.66], [-3.14, -3.12, 7.45], [-1.57, -2.56, 8.21], [-1.57, -0.67, 8.32], [-1.57, -3.19, 10.05], [-1.57, -5.08, 10.14], [-3.14, -0.59, 10.96], [-3.14, -2.56, 10.98], [-3.14, -5.09, 12.82], [-3.14, -3.12, 12.85], [-1.57, -2.54, 13.72], [-1.57, -0.66, 13.76], [-1.57, -3.2, 15.49], [-1.57, -5.09, 15.52], [-3.14, -0.58, 16.4], [-3.14, -2.54, 16.43], [-3.14, -5.09, 18.26], [-3.14, -3.12, 18.29], [-1.57, -2.54, 19.16], [-1.57, -0.66, 19.19], [-1.57, -3.2, 20.92], [-1.57, -5.09, 20.96], [-3.14, -0.58, 21.83], [-3.14, -2.54, 21.86], [-3.17, -5.09, 23.69], [-3.16, -3.12, 23.71], [-1.6, -2.52, 24.57], [-1.55, -0.63, 24.61], [-1.67, -3.2, 26.32], [-1.62, -5.07, 26.36], [-3.02, -0.61, 27.25], [-3.25, -2.55, 27.33], [-6.28, -10.01, 7.66], [-6.28, -8.21, 7.45], [-4.71, -7.64, 8.21], [-4.71, -5.75, 8.32], [-4.71, -8.28, 10.05], [-4.71, -10.16, 10.14], [-6.28, -5.68, 10.96], [-6.28, -7.65, 10.98], [-6.28, -10.17, 12.82], [-6.28, -8.21, 12.85], [-4.71, -7.63, 13.72], [-4.71, -5.74, 13.76], [-4.71, -8.29, 15.49], [-4.71, -10.18, 15.52], [-6.28, -5.67, 16.4], [-6.28, -7.63, 16.43], [-6.28, -10.17, 18.26], [-6.28, -8.21, 18.29], [-4.71, -7.63, 19.16], [-4.71, -5.74, 19.19], [-4.71, -8.29, 20.92], [-4.71, -10.18, 20.96], [-6.28, -5.67, 21.83], [-6.28, -7.63, 21.86], [-6.28, -10.17, 23.7], [-6.27, -8.22, 23.71], [-4.72, -7.62, 24.61], [-4.75, -5.74, 24.6], [-4.71, -8.26, 26.41], [-4.62, -10.17, 26.38], [-6.37, -5.63, 27.26], [-6.34, -7.58, 27.4], [-3.14, -10.01, 7.66], [-3.14, -8.21, 7.45], [-7.85, -7.64, 8.21], [-7.85, -5.75, 8.32], [-7.85, -8.28, 10.05], [-7.85, -10.16, 10.14], [-3.14, -5.68, 10.96], [-3.14, -7.65, 10.98], [-3.14, -10.17, 12.82], [-3.14, -8.21, 12.85], [-7.85, -7.63, 13.72], [-7.85, -5.74, 13.76], [-7.85, -8.29, 15.49], [-7.85, -10.18, 15.52], [-3.14, -5.67, 16.4], [-3.14, -7.63, 16.43], [-3.14, -10.17, 18.26], [-3.14, -8.21, 18.29], [-7.85, -7.63, 19.16], [-7.85, -5.74, 19.19], [-7.85, -8.29, 20.92], [-7.85, -10.18, 20.96], [-3.14, -5.67, 21.83], [-3.14, -7.63, 21.86], [-9.4, -10.17, 23.69], [-3.14, -8.21, 23.73], [-7.84, -7.63, 24.57], [-7.87, -5.75, 24.6], [-7.81, -8.32, 26.33], [-4.65, -0.04, 26.48], [-3.21, -5.61, 27.17], [-3.04, -7.6, 27.26], [-8.39, -10.14, 43.01], [-3.94, -2.2, 42.98], [-1.89, -0.96, 42.12], [-5.81, -1.65, 41.73], [-3.47, -2.34, 40.54], [-4.21, -0.26, 40.54], [-3.36, -9.78, 40.58], [-5.83, -1.64, 39.3], [-1.91, -0.96, 39.16], [-3.87, -2.22, 38.18], [-8.11, -10.22, 37.91], [-0.64, -1.32, 36.95], [-3.01, -0.62, 36.79], [-8.51, -10.11, 35.54], [-4.59, -2.01, 35.54], [-2.34, -2.66, 35.54], [-3.05, -0.66, 34.3], [-0.69, -1.31, 34.06], [-4.98, -0.07, 33.15], [-3.93, -2.23, 32.79], [-1.96, -1.1, 31.74], [-5.86, -1.65, 31.73], [-3.59, -2.5, 30.31], [-4.33, -0.29, 30.43], [-3.47, -9.79, 30.49], [-6.1, -1.44, 29.24], [-2.28, -0.64, 28.98], [-6.29, -3.36, 43.01], [-4.99, -5.59, 42.98], [-2.94, -4.35, 42.12], [-6.86, -5.04, 41.73], [-4.52, -5.73, 40.54], [-5.26, -3.65, 40.54], [-1.27, -3.0, 40.58], [-6.88, -5.03, 39.3], [-2.96, -4.35, 39.16], [-4.92, -5.61, 38.18], [-6.01, -3.44, 37.91], [-1.68, -4.71, 36.95], [-4.06, -4.01, 36.79], [-6.41, -3.33, 35.54], [-5.63, -5.4, 35.54], [-3.39, -6.05, 35.54], [-4.06, -3.98, 34.32], [-1.69, -4.7, 34.09], [-6.0, -3.44, 33.14], [-4.87, -5.57, 32.9], [-2.87, -4.25, 31.84], [-6.85, -5.04, 31.78], [-4.48, -5.63, 30.68], [-5.51, -3.63, 30.23], [-1.44, -3.04, 29.76], [-6.84, -5.15, 29.18], [-3.12, -4.83, 28.88], [-7.34, -6.75, 43.01], [-6.04, -8.98, 42.98], [-3.98, -7.74, 42.12], [-7.91, -8.44, 41.73], [-5.57, -9.12, 40.54], [-6.31, -7.05, 40.54], [-2.31, -6.39, 40.58], [-7.92, -8.43, 39.3], [-4.01, -7.74, 39.16], [-5.96, -9.01, 38.18], [-7.06, -6.83, 37.91], [-2.73, -8.1, 36.95], [-5.1, -7.4, 36.79], [-7.46, -6.72, 35.54], [-6.68, -8.79, 35.54], [-4.44, -9.44, 35.54], [-5.11, -7.41, 34.33], [-2.7, -8.1, 34.14], [-7.01, -6.84, 33.15], [-5.98, -9.07, 32.89], [-4.04, -7.73, 32.03], [-7.95, -8.43, 31.84], [-5.66, -9.1, 30.65], [-6.3, -7.0, 30.4], [-2.25, -6.35, 30.64], [-8.02, -8.35, 29.41], [-4.09, -7.64, 29.45]], "largest_force_eV_per_A": 0.067}, "run_times": ["structure search with the learned potential PET-MAD and D3 (209 atoms): 570 s on 16 vCPUs (AMD EPYC).", "r²SCAN+rVV10 potentials and edges of a bulk crystal in our DFT code (8 atoms): 5 s on 16 vCPUs (AMD EPYC).", "HSE06 band edges of a bulk crystal in our DFT code (8 atoms): 7 s on 16 vCPUs (AMD EPYC).", "r²SCAN+rVV10 relaxation of a slab in our DFT code, 7 runs (81 to 209 atoms): 74 to 1,376 s each on 16 vCPUs (AMD EPYC, Intel Xeon).", "r²SCAN+rVV10 single point of a slab in our DFT code, 3 runs (209 atoms): 241 to 271 s each on 60 vCPUs (AMD EPYC, Intel Xeon).", "r²SCAN+rVV10 single point of a slab in our DFT code, 4 runs (81 to 128 atoms): 95 to 158 s each on 16 vCPUs (AMD EPYC, Intel Xeon)."]}